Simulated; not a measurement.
{"series": "Adsorption of the compounds MMe3 on bare tetragonal SrTiO₃(001), SrO-ended", "what_changes": "the central atom M", "about": "These values are gathered from the members' own records, and the series may have further members that aren't given here. A pair of members is compared in the methods that have both. The methods disagree on it if two put it in opposite orders, each by more than any stated margin, and it's otherwise too close to tell if one is within that margin. Signs are counted likewise. A percentage is null where the mean size is within the margin. Agreement between methods doesn't show that they're right.", "quantities": [{"quantity": "adsorption energy, in eV", "methods_and_checks": ["Plane-wave PAW DFT, with one adsorbate in a periodic slab's cell. A learned potential proposed the poses, r²SCAN+rVV10 relaxed the best, and the other functionals took its lowest structure, which they relaxed again on metals and left as it was elsewhere, so another form may be lower in them. Each value is for the lowest structure found in which the adsorbate stays whole, counted from the clean slab and the free adsorbate, and is negative for binding. A member that reacted in every start, or in effect in its lowest structure, is missing. Reactions weren't searched for and no barrier was calculated, so a member with no remark on a lower product may be only metastable too. Members can also differ in their cell, as each one's coverage shows, and unlike surfaces in their slab's thickness and in how fully they're ended."], "members": [{"member": "AlMe3", "note": "0.8 per nm²; Al bonded to the surface's O at 1.77 Å; counted from the monomer, though its vapour can be largely dimers; its class is unchecked against measurements", "r²SCAN+rVV10": -3.2, "rev-vdW-DF2": -2.81, "RPBE-D3": -2.92, "HSE06-D3": -3.42, "ωB97M-V": -3.23}, {"member": "GaMe3", "note": "0.8 per nm²; Ga bonded to the surface's O at 1.90 Å; its class is unchecked against measurements", "r²SCAN+rVV10": -2.35, "rev-vdW-DF2": -1.97, "RPBE-D3": -2.09, "HSE06-D3": -2.54, "ωB97M-V": -2.35}, {"member": "InMe3", "note": "0.8 per nm²; In bonded to the surface's O at 2.14 Å; its class is unchecked against measurements", "r²SCAN+rVV10": -2.21, "rev-vdW-DF2": -1.83, "RPBE-D3": -1.91, "HSE06-D3": -2.4, "ωB97M-V": -2.22}], "agreement": {"margin": 0.05, "all methods": {"on_each_member's_sign": {"agree": 3, "disagree": 0}, "on_each_pair's_order": {"agree": 3, "disagree": 0}}, "rev-vdW-DF2 against r²SCAN+rVV10": {"on_each_member's_sign": {"agree": 3, "disagree": 0}, "on_each_pair's_order": {"agree": 3, "disagree": 0}, "mean_difference": 0.383, "mean_absolute_difference_as_percent_of_the_mean_size": 14.8, "mean_absolute_difference_in_changes_between_members_as_percent_of_their_mean_size": 1.0}, "RPBE-D3 against r²SCAN+rVV10": {"on_each_member's_sign": {"agree": 3, "disagree": 0}, "on_each_pair's_order": {"agree": 3, "disagree": 0}, "mean_difference": 0.28, "mean_absolute_difference_as_percent_of_the_mean_size": 10.8, "mean_absolute_difference_in_changes_between_members_as_percent_of_their_mean_size": 4.0}, "HSE06-D3 against r²SCAN+rVV10": {"on_each_member's_sign": {"agree": 3, "disagree": 0}, "on_each_pair's_order": {"agree": 3, "disagree": 0}, "mean_difference": -0.2, "mean_absolute_difference_as_percent_of_the_mean_size": 7.7, "mean_absolute_difference_in_changes_between_members_as_percent_of_their_mean_size": 3.0}, "ωB97M-V against r²SCAN+rVV10": {"on_each_member's_sign": {"agree": 3, "disagree": 0}, "on_each_pair's_order": {"agree": 3, "disagree": 0}, "mean_difference": -0.0133, "mean_absolute_difference_as_percent_of_the_mean_size": 0.5, "mean_absolute_difference_in_changes_between_members_as_percent_of_their_mean_size": 3.0}}}]}